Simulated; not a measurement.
{"property": "nucleation of a metal on a surface: a small cluster, flat against heaped", "metal": "In", "atoms": 6, "substrate": "α-cristobalite SiO₂(101) with 2.4 OSiMe₃ and 2.4 OH per nm²", "series": ["In clusters on α-cristobalite SiO₂(101) with 2.4 OSiMe₃ and 2.4 OH per nm², by the number of atoms", "Clusters of 6 atoms on α-cristobalite SiO₂(101) with 2.4 OSiMe₃ and 2.4 OH per nm², by the metal", "Clusters of 6 In atoms, by the substrate"], "slab": "The slab was cut from the bulk crystal, with two sheets of tetrahedra. Its lowest layers are held at the bulk's places, and their cut bonds are capped with H. Its top was annealed with the learned potential PET-MAD-S 1.6, and r²SCAN+rVV10 then chose among several forms. SiMe₃ took the place of H in half of the silanols. Its cell has 160 atoms. The groups are crowded, and this is one of several ways to place them.", "method": "Plane-wave PAW DFT, with a dipole correction, a 2×2 k-mesh and 0.03 eV of Gaussian smearing, from which the energies are extrapolated to none. r²SCAN+rVV10 (cutoff 570 eV) chose the structures. PBEsol (510 eV) and rev-vdW-DF2 (510 eV) relaxed those again wherever they give a value, with no wider search. All are on r²SCAN+rVV10's lattice. HSE06+D3(BJ) (510 eV) gives single points on r²SCAN+rVV10's structures. In the DFT code each final energy had a search for lower electronic states with collinear spins, which doesn't try every magnetic order. There is no spin–orbit, zero-point or thermal term, and no vibrations were calculated. The free atom is in each method's lowest state, which needn't be the real atom's.", "search": "The learned potentials PET-MAD-S v1.6.0 and PET-OMat-S v1.0.0 (with D3) and a third one relaxed 578 random, grown and altered starts, some of them as deep as the lone adatom, and any that split or came within 4.3 Å of its periodic image was dropped. r²SCAN+rVV10 at 450 eV on a 1×1 k-mesh shifted off Γ began to relax 34 of their low structures, and went on with 8, of which 3 had the full settings. A potential also chose some of the relaxations' steps, but every structure here ends on DFT's own forces (at most 0.06 eV/Å, or 0.08 in the other relaxed methods).", "definitions": "A cluster is heaped if an atom sits on top of others, or stands over 1.2 Å above one and clearly further from the slab, so an upright one counts. Any other is called flat, and can be tilted, puckered or even three-dimensional. Either may be a saddle. One under which a bond of the slab has parted counts apart, as reacted. Reactions, alloying and defects weren't searched for. But for their difference, the energies are of the lower of flat and heaped, and a positive binding is a gain.", "known_errors": "This method missed our own marks against measurements. In r²SCAN+rVV10, dimers' binding on metals had a median error of 47% (0.09 eV; always guessing the measured median gives 34%), too strong in 6 of 14, with the right sign in 10 of 11 changes over 0.1 eV. Lone atoms' binding, nearly all on metals, had a median error of 26% (0.53 eV; always guessing the measured median gives 15%), too strong in 21 of 26, with the right sign in 48 of 62 changes over 0.1 eV. Whether the flat cluster of six is the lower gave the observed wetting in 50 of 59 pairs, and wrongly said 'wets' in 9 and 'does not wet' in 0, while guessing that metals alone are wetted gets 50. No nitride, silica or passivated face was among these. A search of twice the effort from another seed, on 25 random pairs of this sort, ended over 0.1 eV lower for 8 of 129 structures and as much higher for 1 (by at most 1.2 eV, or 11% of that one's binding against free atoms). It found 6 forms that the first hadn't, and missed 3. With a denser mesh (and a metal one layer thicker) or a wider sheet, the binding per atom of 12 clusters of four against free atoms moved by at most 0.09 eV (2%). Heaped less flat moved by at most 0.11 eV (10% of its mean size), but for one case whose new search missed the lowest heap, by 2.0 eV.", "doubts": ["Some of these results are doubtful; see the notes after them."], "note": "Its heaped form reaches 3.1 Å deeper than the flat one, into the surface or a hollow of it, and so isn't a mound on top.", "energies_eV": {"heaped less flat, for the whole cluster (positive if flat is lower)": {"r²SCAN+rVV10": -0.61, "PBEsol": -0.43, "rev-vdW-DF2": -0.45, "HSE06+D3(BJ)": -0.65}, "binding per atom, against lone adatoms": {"r²SCAN+rVV10": 1.04, "PBEsol": 1.24, "rev-vdW-DF2": 1.04, "HSE06+D3(BJ)": 0.84}, "binding of the last atom, against a lone adatom": {"r²SCAN+rVV10": 1.67, "PBEsol": 2.17, "rev-vdW-DF2": 1.74}, "binding per atom, against free atoms": {"r²SCAN+rVV10": 1.7, "PBEsol": 1.75, "rev-vdW-DF2": 1.6, "HSE06+D3(BJ)": 1.68}, "binding against two clusters, of 4 and 2 atoms": {"r²SCAN+rVV10": 2.48, "PBEsol": 2.99, "rev-vdW-DF2": 2.42, "HSE06+D3(BJ)": 1.94}, "binding against two clusters, of 3 and 3 atoms": {"r²SCAN+rVV10": 2.62, "PBEsol": 3.43, "rev-vdW-DF2": 2.68}}, "agreement_on_the_sign": {"heaped less flat, for the whole cluster (positive if flat is lower)": "all 4 methods agree", "binding per atom, against lone adatoms": "all 4 methods agree"}, "structures_in_r²SCAN+rVV10": {"surface_cell_ang": [[12.86, 0.0], [-2.05, 12.69]], "flat": {"shape": "planar", "raised_atoms": 0, "distances_between_neighbours_ang": [2.8, 2.81, 2.84, 2.85, 2.86, 2.91, 2.92, 3.83, 3.83], "each_atom's_nearest_in_the_slab_ang": ["H 3.14, H 3.46", "H 3.40", "H 3.31", "H 3.21", "H 3.15", "H 3.44"], "heights_over_the_clean_slab's_highest_atom_but_H_ang": [3.35, 2.77, 2.82, 2.68, 2.62, 3.32], "largest_move_of_a_slab_atom_but_H_ang": 0.18, "bader_charge_e": 0.13, "atoms'_Hirshfeld_moments_muB": [0.0, 0.0, 0.0, 0.0, 0.0, 0.0], "moment_of_the_cell_muB": 0.0, "highest_filled_and_lowest_empty_level_on_the_mesh_from_the_vacuum_eV": [-4.3, -3.51], "binding_within_the_cluster_lifted_off_and_frozen_eV": 9.05, "binding_of_that_frozen_cluster_to_the_slab_eV": 0.55, "distance_to_its_periodic_image_ang": 6.5, "atoms_from_its_middle_ang": ["In -1.01 3.13 0.42", "In 1.38 -0.32 -0.16", "In -1.38 0.34 -0.11", "In -1.81 -2.42 -0.24", "In 1.00 -3.14 -0.31", "In 1.81 2.40 0.39"], "nearest_slab_atoms_ang": ["H 0.16 4.69 -2.04", "H -0.13 -2.99 -3.24", "H -2.27 -2.11 -3.41", "H -2.50 -0.38 -3.13", "H 3.03 -1.53 -2.88", "H 2.24 1.87 -2.98", "H 0.44 3.08 -2.72", "H -3.09 -4.36 -2.93"]}, "heaped": {"shape": "three-dimensional", "raised_atoms": 4, "distances_between_neighbours_ang": [2.86, 2.87, 2.88, 2.88, 2.88, 2.89, 2.9, 3.43, 3.46], "each_atom's_nearest_in_the_slab_ang": ["H 4.06", "H 2.88, H 2.96, H 2.98", "H 2.73", "H 3.23", "H 3.10", "H 3.15, H 3.26"], "heights_over_the_clean_slab's_highest_atom_but_H_ang": [2.8, 0.2, -0.5, 2.39, 2.13, 3.07], "largest_move_of_a_slab_atom_but_H_ang": 0.46, "bader_charge_e": 0.19, "atoms'_Hirshfeld_moments_muB": [0.0, 0.0, 0.0, 0.0, 0.0, 0.0], "moment_of_the_cell_muB": 0.0, "highest_filled_and_lowest_empty_level_on_the_mesh_from_the_vacuum_eV": [-4.28, -3.49], "binding_within_the_cluster_lifted_off_and_frozen_eV": 9.53, "binding_of_that_frozen_cluster_to_the_slab_eV": 0.67, "distance_to_its_periodic_image_ang": 8.8, "atoms_from_its_middle_ang": ["In 0.41 -1.77 1.12", "In 1.46 -1.08 -1.48", "In -0.97 0.28 -2.18", "In -0.66 2.16 0.71", "In -2.01 -0.36 0.45", "In 1.77 0.77 1.39"], "nearest_slab_atoms_ang": ["H -0.45 2.90 -2.79", "H 2.08 1.73 -1.60", "H 4.07 0.20 -2.00", "H -0.32 -3.20 -2.61", "H -2.66 -2.53 -1.66", "H -0.20 4.27 -1.70", "H 2.36 3.22 -0.67", "H 1.53 -0.17 -4.68"]}}, "states_in_HSE06+D3(BJ)": {"flat": {"moment_of_the_cell_muB": 0.0, "highest_filled_and_lowest_empty_level_on_the_mesh_from_the_vacuum_eV": [-4.27, -3.35]}, "heaped": {"moment_of_the_cell_muB": 0.0, "highest_filled_and_lowest_empty_level_on_the_mesh_from_the_vacuum_eV": [-4.33, -3.28]}, "clean slab": {"band_edges_from_the_vacuum_on_a_2x2_mesh_through_Gamma_eV": [-7.51, -0.78]}, "D3's_part_of_heaped_less_flat_which_can_jump_with_coordination_eV": -0.36}, "lone_adatom": {"binding_against_the_free_atom_eV": {"r²SCAN+rVV10": 0.67, "PBEsol": 0.52, "rev-vdW-DF2": 0.56, "HSE06+D3(BJ)": 0.83}, "in_r²SCAN+rVV10": {"each_atom's_nearest_in_the_slab_ang": ["H 2.57, O 2.63"], "heights_over_the_clean_slab's_highest_atom_but_H_ang": [-1.45], "largest_move_of_a_slab_atom_but_H_ang": 0.52, "bader_charge_e": 0.23, "atoms'_Hirshfeld_moments_muB": [0.6], "moment_of_the_cell_muB": 1.0, "highest_filled_and_lowest_empty_level_on_the_mesh_from_the_vacuum_eV": [-2.75, -1.45]}}, "free_atom's_unpaired_electrons": {"r²SCAN+rVV10": 1.0, "PBEsol": 1.0, "rev-vdW-DF2": 1.0, "HSE06+D3(BJ)": 1.0}, "clean_slab_in_r²SCAN+rVV10": {"band_edges_from_the_vacuum_on_a_2x2_mesh_through_Gamma_eV": [-6.86, -0.93]}, "other_runs": "Those of the lone adatom, the clean slab and the other references are in this pair's record of two atoms, and each smaller cluster's in its own.", "notes_on_the_results": {"doubts": ["The lone adatom lies 1.4 Å below the slab's highest atom but H, and so in the surface or a hollow of it.", "Under the heaped cluster of 5, a slab atom over 4.5 Å away moved by 2.7 Å, so its energy may include a change of the surface itself.", "An atom of the heaped cluster of 5 lies 1.5 Å below the slab's highest atom but H, and so in the surface or a hollow of it.", "Under the heaped cluster, a slab atom over 4.5 Å away moved by 0.4 Å, so its energy may include a change of the surface itself.", "In r²SCAN+rVV10 the lone adatom has sunk into the surface, while 5 of the 6 atoms of the cluster that the energies use lie over 1.5 Å higher. So its bindings against lone adatoms include the cost of bringing those up, and don't say how atoms bind when they meet on top of the surface.", "The lowest cluster of 2 lies at another depth than this size's, by over 1.5 Å. So a binding that counts from such a one includes a change of place, and can be large and of either sign.", "With 5 In a reacted structure lies lower in r²SCAN+rVV10, so the intact ones that the energies use are only metastable."]}, "run_times": ["relaxations with a learned potential, and not DFT, 5 runs (166 atoms): 2 to 40 s each on one shared H100.", "search for a cluster's structures on the learned potential PET-MAD-S v1.6.0 (166 atoms): 1,389 s on 8 vCPUs (AMD EPYC).", "search for a cluster's structures on the learned potential PET-OMat-S v1.0.0 (166 atoms): 1,454 s on 8 vCPUs (AMD EPYC).", "r²SCAN+rVV10 points of a first look at a cluster, in the DFT code, 8 runs (166 atoms): 12 to 22 s each on one H100.", "r²SCAN+rVV10 points of a first look at a cluster (first steps chosen on PET-MAD-S v1.6.0, corrected to them), in the DFT code, 14 runs (166 atoms): 21 to 40 s each on one H100.", "r²SCAN+rVV10 points of a first look at a cluster (first steps chosen on PET-OMat-S v1.0.0, corrected to them), in the DFT code, 11 runs (166 atoms): 20 to 29 s each on one H100.", "r²SCAN+rVV10 points that relax a cluster, in the DFT code, 5 runs (166 atoms): 12 to 17 s each on one H100.", "r²SCAN+rVV10 points that relax a cluster (first steps chosen on PET-MAD-S v1.6.0, corrected to them), in the DFT code, 3 runs (166 atoms): 23 to 28 s each on one H100.", "r²SCAN+rVV10 points that relax a cluster, with the search for lower states, in the DFT code, 3 runs (166 atoms): 28 to 56 s each on one H100.", "search for a cluster's structures at the lone adatom's depth, on the learned potential PET-MAD-S v1.6.0, 2 runs (166 atoms): 917 to 993 s each on 16 vCPUs (AMD EPYC).", "search for a cluster's structures at the lone adatom's depth, on the learned potential PET-OMat-S v1.0.0, 2 runs (166 atoms): 715 to 798 s each on 16 vCPUs (AMD EPYC).", "PBEsol points that relax a cluster, with the search for lower states, in the DFT code, 2 runs (166 atoms): 23 to 25 s each on one H100.", "rev-vdW-DF2 points that relax a cluster, with the search for lower states, in the DFT code, 2 runs (166 atoms): 26 to 28 s each on one H100.", "HSE06+D3(BJ) single point of a cluster on its slab, with the search for lower states, in the DFT code, 2 runs (166 atoms): 65 to 75 s each on one H100.", "r²SCAN+rVV10 single points of a cluster lifted off its slab, with the search for lower states, in the DFT code, 2 runs (6 atoms): 16 to 28 s each on one H100."]}